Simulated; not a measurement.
{"formula": "GdLu7O12", "space_group": "I2_12_12_1", "property": "refractive index and optical absorption", "method": {"name": "r²SCAN by independent particles, moved to HSE06's gap, without excitons, local fields, phonons or spin–orbit coupling", "program": "dft", "known_error": "We have no test on magnets, and in our tests on 54 other crystals with direct gaps over 1.2 eV, it missed the refractive index measured below the gap by 3% on average."}, "notes": ["In a magnet one shift for all transitions is crude, and those within an ion's own shell, which colour many such crystals, are missing. r²SCAN misplaces the f levels of Gd, so the transitions from or to them are unreliable.", "r²SCAN puts lutetium's filled 4f level too high, so it may form the valence top here or mix into it, where a real crystal's doesn't.", "The remaining notes are on the crystal's structure and ground state.", "The gap in r²SCAN is typically 20 to 30% too narrow, by our tests.", "r²SCAN can choose the wrong magnetic order, or give one to a crystal that really has none."], "caution": "The crystal's structure or ground state is in some doubt; see the notes after the results.", "values": {"refractive_index_at_long_wavelengths": 1.94, "electronic_permittivity": 3.75, "refractive_index_at_589_nm": 1.96, "refractive_index_at_589_nm_by_polarisation": {"along a": 1.97, "along b": 1.96, "along c": 1.97}, "birefringence_at_long_wavelengths": 0.002, "birefringence_at_589_nm": 0.002, "abbe_number": 47, "onset_of_direct_absorption_at_1_per_μm_eV": 5.32, "onset_above_band_gap_eV": 0.07, "onset_of_direct_absorption_at_10_per_μm_eV": 6.42, "direct_absorption_at_589_nm_per_μm": 0, "efficiency_of_an_ideal_solar_cell_0.5_μm_thick_by_direct_absorption_percent": 0.0}, "structure": {"cell": {"a": 10.407, "b": 10.414, "c": 10.423}, "sites": [["Gd", "4c", 0, 0.25, 0.2182], ["Lu", "4a", 0.2847, 0, 0.25], ["Lu", "4a", 0.7811, 0, 0.25], ["Lu", "4b", 0.25, 0.2149, 0], ["Lu", "4b", 0.25, 0.7172, 0], ["Lu", "4c", 0, 0.25, 0.7169], ["Lu", "8d", 0.0015, 0.4995, 0.9973], ["O", "8d", 0.0971, 0.1419, 0.8695], ["O", "8d", 0.1006, 0.362, 0.3739], ["O", "8d", 0.1294, 0.4015, 0.6432], ["O", "8d", 0.1321, 0.0923, 0.1375], ["O", "8d", 0.1409, 0.1303, 0.5978], ["O", "8d", 0.1447, 0.3709, 0.0966]], "relaxed_in": "r²SCAN", "starting_structure": "a guess, made by putting other elements into another crystal's structure, and relaxing or resizing it with learned potentials"}, "ground_state": {"method": "r²SCAN", "program": "dft", "energy_above_hull_meV_per_atom": 5, "magnetic_order": "ferromagnetic", "kind_of_order_is_decided_in_this_method": false}, "notes_on_the_results": {"notes": ["Every transition is moved up by 1.25 eV, which makes the least direct gap 5.26 eV, as in HSE06. That is also its band gap, to within 0.02 eV.", "The transition across r²SCAN's least direct gap, at Γ, is allowed: its Kane energy 2|p|²/m is 4.11 eV, as a mean over polarisations (5.0 along a, 4.9 along b and 2.5 along c). That is summed over the 5 transitions within about 0.03 eV of the lowest.", "The polarisations' onsets lie close together: their spread, from where one reaches 1 per μm to where all do, is 0.03 eV.", "Up to 12 eV, the mean ε₂, smoothed by 0.1 eV, has a peak of 4.6 at 9.5 eV.", "The onsets share the error of HSE06's gap. In our tests on crystals other than halides to which it gave 4 to 6 eV, HSE06 missed 14 measured band gaps by 0.4 eV on average, nearly always too narrow, and 28 edges of absorption by as much, either way.", "The remaining notes are on the crystal's structure and ground state.", "The magnetic order is undecided, since the lowest states are too close to rank with confidence."]}, "run_times": {"this_property": ["HSE06 single point with band energies (40 atoms, 2×2×2 k-mesh, bands at 1 k-point, spin-polarised): 61 s on 32 vCPUs (AMD EPYC).", "r²SCAN single point with independent-particle optics (40 atoms, 72 k-points, 36-point k-mesh for the optics, 486 bands, k·p interpolation between the k-points, spin-polarised): 4.4 min on 16 vCPUs (AMD EPYC).", "r²SCAN single point with independent-particle optics (40 atoms, 72 k-points, 1 k-point for the optics, 163 empty bands, spin-polarised): 4.6 min on 16 vCPUs (AMD EPYC).", "Together these used 3.0 vCPU-hours."]}}